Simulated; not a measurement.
{"formula": "Cs4InSbBr12", "space_group": "P4/mmm", "property": "Bader charges", "method": {"name": "r²SCAN+rVV10, with Bader's analysis of the density", "program": "our DFT code", "known_error": "In our tests on over 100 crystals, our DFT code's and VASP's mean charges of an element differed by 0.01 e in the median, and by about 0.3 e at most, in perchlorates, where our DFT code's match a calculation with all the electrons."}, "notes": ["Sites are numbered by element in the order of the structure's list, and are given only where an element's atoms differ by 0.05 e or more.", "A Bader charge is not an oxidation state: in a salt it's usually smaller, and in an alloy it also counts how the atoms share the space.", "Our own script averages the atoms' charges, and gives any maximum of the density on a bond between two like atoms of a non-metal or metalloid to those atoms.", "The values leave out spin–orbit coupling."], "caution": "The crystal's structure or ground state is in some doubt; see the notes after the results.", "structure": {"cell": {"a": 7.667, "c": 10.587}, "sites": [["Cs", "4i", 0, 0.5, 0.2335], ["In", "1a", 0, 0, 0], ["Sb", "1d", 0.5, 0.5, 0.5], ["Br", "2g", 0, 0, 0.2574], ["Br", "2h", 0.5, 0.5, 0.2565], ["Br", "4j", 0.2473, 0.2473, 0], ["Br", "4k", 0.2612, 0.2612, 0.5]], "relaxed_in": "r²SCAN+rVV10", "starting_structure": "a guess, made by putting other elements into another crystal's structure, and relaxing or resizing it with learned potentials"}, "values": {"mean_charges_e": {"Cs": 0.85, "In": 1.52, "Sb": 1.8, "Br": -0.56}, "charges_of_unlike_sites_e": {"Br1": -0.66, "Br2": -0.45, "Br3": -0.66, "Br4": -0.47}, "mean_basin_volumes_Å3": {"Cs": 37.0, "In": 15.1, "Sb": 15.2, "Br": 37.0}}, "ground_state": {"method": "r²SCAN+rVV10", "program": "our DFT code", "energy_above_hull_meV_per_atom": 0, "magnetic_order": "none"}, "notes_on_the_results": {"notes": ["The remaining notes are on the crystal's structure and ground state.", "In r²SCAN+rVV10, a gap as narrow as this crystal's is often half the real one, or less."]}, "run_times": {"this_property": ["Our DFT code, r²SCAN+rVV10 single point with Bader charges (18 atoms, 64 k-points): 80 s on 4 vCPUs (Intel Xeon)."]}}